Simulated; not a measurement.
{"property": "how strain changes a point defect's energies", "host": "In0.5Ga0.5As ordered in (001) planes", "formula": "InGaAs2", "defect": "S on a site of As paired with a vacancy of Ga", "symbol": "S_As–v_Ga", "method": "Plane-wave PAW DFT, in a supercell of 256 sites with one k-point away from Γ, Gaussian smearing of 0.01 eV and no symmetry, at 0 K and without vibrations, dispersion or spin–orbit coupling. Each charge starts from its own lowest site, structure and spin, which a search of many sites, rebonded shapes and random moves had found in r²SCAN and HSE06, without strain and with an older build. HSE06 relaxed the atoms to 0.005 eV/Å without strain, and to 0.01 at each strain of the series. DD-r²SCAN, r²SCAN and HSEsol each moved the atoms again, without strain. Each method has its own lattice and elastic constants, and its cutoff's middle is 390 eV in HSE06, 450 eV in DD-r²SCAN, 450 eV in r²SCAN and 570 eV in HSEsol. DD-r²SCAN is a dielectric-dependent global hybrid on r²SCAN, whose 8.0% of exact exchange is the inverse of r²SCAN's optical permittivity. Each relaxed cell was searched for lower electronic states, with an open shell's net spin held. A strained one starts from the unstrained structure and magnetic order, so another form may come lower under strain. Dipoles come from the stress less the perfect supercell's, averaged over the defect's own symmetry. Charged formation energies have Kumagai and Oba's correction, with r²SCAN's static permittivity and its slope in the strain. Their dipoles take the band edge's own slope, in place of the program's estimated offset.", "known_error": "Against measurements, and as a share of their mean size, HSE06 missed the volumes of 12 dopants in Si, Ge, GaAs and diamond by 20% on average, the pressure shifts of 16 levels in Si, Ge, GaAs and InP by 19%, and the traceless dipoles of 6 defects in Si and diamond by 26%, with every clear sign right. Most of those levels' shifts are largely the band's own. No other host was checked, and so no oxide or nitride.", "definitions": "Strain and stress are positive in tension. The conventional cell's a lies along x and its b in the plane of x and y, and tensors are listed as xx, yy, zz, yz, xz and xy. The elastic dipole is minus the formation energy's slope in the strain, with the atoms' chemical potentials fixed. The relaxation volume is that energy's slope in the pressure, where 1 Å³ is 6.24 meV/GPa. It's the crystal's change of volume at a fixed number of sites. An atom's listed neighbours are only its nearest, and may leave out bonds that are over about a tenth longer. So these volumes and the series leave out the new site that a vacancy's atom may take elsewhere, which its formation volume and enthalpy would include. This ordered cell's [1 0 0] is zinc blende's [1 1 0]. A charged defect's values depend on where its electrons go, and have the Fermi level tied to the valence band's top unless they name the conduction band. Where a strain splits either edge, dipoles and slopes take its mean, while the series takes the highest valence state and the lowest conduction one. Under biaxial strain the crystal is a film on the named plane with a free face, and under uniaxial stress a bar along the named direction with free sides, both by linear elasticity. Slopes are for the printed orientation under each equivalent plane or direction. The series takes at each sign the one that lowers the energy most, as if the defect could turn. Each charge is oriented and turned by itself, so the difference of two charges' printed slopes needn't be a level's. The values hold only for the printed form and its copies under the host's symmetry. Any form on an unlike site or along an unlike bond wasn't strained, though it can lie close in energy and have slopes of the other sign.", "notes": ["r²SCAN has no value for the charge 0, since its spin was shared out differently.", "At a biaxial strain of -2% in HSE06, the charge 0 may have changed its form, as an atom moved 0.38 Å and its spin moved."], "host_crystal": {"space_group": "P-4m2", "a_b_c_Å": {"HSE06": [4.16, 4.16, 5.926], "DD-r²SCAN": [4.144, 4.144, 5.91], "r²SCAN": [4.153, 4.153, 5.922], "HSEsol": [4.119, 4.119, 5.868]}, "volume_per_atom_Å3": {"HSE06": 25.64, "DD-r²SCAN": 25.38, "r²SCAN": 25.54, "HSEsol": 24.89}, "bulk_modulus_GPa": {"HSE06": 64, "DD-r²SCAN": 66, "r²SCAN": 64, "HSEsol": 69}, "elastic_constants_in_HSE06_GPa": {"C11": 119, "C12": 24, "C13": 47, "C33": 100, "C44": 47, "C66": 25}, "band_gap_eV": {"HSE06": 0.61, "DD-r²SCAN": 0.67, "r²SCAN": 0.3, "HSEsol": 0.69}, "gap_under_pressure_meV_per_GPa": {"HSE06": 103.9, "DD-r²SCAN": 99.5, "r²SCAN": 96.0, "HSEsol": 95.5}, "dipole_to_add_per_unit_charge_for_the_conduction_band_in_HSE06_eV": [5.9, 5.9, 8.3, 0.0, 0.0, 0.0]}, "states": [{"charge": 0, "net_spin_μB": 0, "structure_in_HSE06": {"point_group_within_0.04_Å": "m", "in_words": "One S has 1 Ga at 2.35 Å and 2 In at 2.55 Å, and lies 0.21 Å from a site of As, which in the perfect crystal has 4 neighbours at a mean 2.56 Å. A site of Ga, which in the perfect crystal has 4 neighbours at a mean 2.49 Å, is empty, with 1 As at 2.17 Å, 2 As at 2.61 Å and 1 S at 2.69 Å from its middle. The host's other largest moves are As by 0.35 Å. The largest moments, in μB, are -0.54 on As and 0.54 on As.", "nearest_atoms_Å": ["S -1.14 0.00 -0.71", "As 3.02 0.00 -0.37", "Ga -3.08 0.00 0.62", "In -0.98 -2.04 -2.23", "In -0.98 2.04 -2.23", "As 1.19 -2.20 2.12", "As 1.19 2.20 2.12"]}, "Bader_charges_and_volumes_in_HSE06": "S -0.96 e and 31.8 Å³; the perfect host's As -0.83 e and 31.3 Å³; the perfect host's Ga +0.83 e and 17.1 Å³; the perfect host's In +0.84 e and 22.9 Å³", "elastic_dipole_eV": {"HSE06": [0.8, -3.9, -5.1, 0.0, 3.1, 0.0], "DD-r²SCAN": [-0.5, -6.1, -6.6, 0.0, 3.7, 0.0], "HSEsol": [-3.1, -8.9, -9.0, 0.0, 4.9, 0.0]}, "relaxation_volume_Å3": {"HSE06": -6.7, "DD-r²SCAN": -10.4, "HSEsol": -16.1}, "slopes_of_the_formation_energy": {"meV_per_%_of_biaxial_strain": {"(0 0 1)": {"HSE06": -17, "DD-r²SCAN": 2, "HSEsol": 32}}, "meV_per_%_of_strain_under_uniaxial_stress": {"[1 0 0]": {"HSE06": -32, "DD-r²SCAN": -27, "HSEsol": -14}, "[0 1 0]": {"HSE06": 15, "DD-r²SCAN": 30, "HSEsol": 45}}}}, {"charge": -1, "net_spin_μB": 1, "structure_in_HSE06": {"point_group_within_0.04_Å": "m", "in_words": "One S has 1 Ga at 2.36 Å and 2 In at 2.54 Å, and lies 0.24 Å from a site of As, which in the perfect crystal has 4 neighbours at a mean 2.56 Å. A site of Ga, which in the perfect crystal has 4 neighbours at a mean 2.49 Å, is empty, with 2 As at 2.21 Å, 1 As at 2.55 Å and 1 S at 2.72 Å from its middle. The host's other largest moves are As by 0.30 Å. The largest moments, in μB, are 0.51 on As.", "nearest_atoms_Å": ["S -1.15 0.00 -0.72", "As 1.20 -1.89 1.87", "As 1.20 1.89 1.87", "Ga -3.06 0.00 0.66", "In -0.99 -2.06 -2.20", "As 3.32 0.00 -0.60", "In -0.99 2.06 -2.20"]}, "Bader_charges_and_volumes_in_HSE06": "S -0.96 e and 31.9 Å³", "elastic_dipole_eV": {"HSE06": [-4.0, -5.7, -6.2, 0.0, 3.6, 0.0], "DD-r²SCAN": [-4.6, -5.8, -6.6, 0.0, 3.7, 0.0], "r²SCAN": [-5.6, -6.2, -7.0, 0.0, 3.7, 0.0], "HSEsol": [-6.3, -7.5, -8.2, 0.0, 4.1, 0.0]}, "relaxation_volume_Å3": {"HSE06": -13.2, "DD-r²SCAN": -13.7, "r²SCAN": -15.6, "HSEsol": -17.0}, "relaxation_volume_with_the_Fermi_level_at_the_conduction_band_Å3": {"HSE06": -29.8, "DD-r²SCAN": -29.6, "r²SCAN": -31.0, "HSEsol": -32.3}, "slopes_of_the_formation_energy": {"meV_per_%_of_biaxial_strain": {"(0 0 1)": {"HSE06": 39, "DD-r²SCAN": 40, "r²SCAN": 50, "HSEsol": 58}}, "meV_per_%_of_strain_under_uniaxial_stress": {"[1 0 0]": {"HSE06": 10, "DD-r²SCAN": 14, "r²SCAN": 22, "HSEsol": 22}, "[0 1 0]": {"HSE06": 27, "DD-r²SCAN": 26, "r²SCAN": 28, "HSEsol": 35}}}}, {"charge": -2, "net_spin_μB": 0, "structure_in_HSE06": {"point_group_within_0.04_Å": "m", "in_words": "One S has 1 Ga at 2.35 Å and 2 In at 2.54 Å, and lies 0.24 Å from a site of As, which in the perfect crystal has 4 neighbours at a mean 2.56 Å. A site of Ga, which in the perfect crystal has 4 neighbours at a mean 2.49 Å, is empty, with 3 As at 2.23 to 2.24 Å and 1 S at 2.72 Å from its middle.", "nearest_atoms_Å": ["S 0.00 -1.15 0.72", "As -1.89 1.16 -1.90", "As 1.89 1.16 -1.90", "As 0.00 3.07 0.43", "Ga 0.00 -3.05 -0.67", "In -2.05 -0.96 2.20", "In 2.05 -0.96 2.20"]}, "Bader_charges_and_volumes_in_HSE06": "S -0.96 e and 31.6 Å³", "elastic_dipole_eV": {"HSE06": [-8.3, -5.6, -4.5, -1.0, 0.0, 0.0], "DD-r²SCAN": [-8.3, -5.7, -4.6, -0.8, 0.0, 0.0], "r²SCAN": [-8.4, -5.8, -4.8, -0.8, 0.0, 0.0], "HSEsol": [-9.9, -7.1, -5.8, -1.0, 0.0, 0.0]}, "relaxation_volume_Å3": {"HSE06": -15.5, "DD-r²SCAN": -15.1, "r²SCAN": -15.9, "HSEsol": -17.7}, "relaxation_volume_with_the_Fermi_level_at_the_conduction_band_Å3": {"HSE06": -48.8, "DD-r²SCAN": -47.0, "r²SCAN": -46.7, "HSEsol": -48.3}, "slopes_of_the_formation_energy": {"meV_per_%_of_biaxial_strain": {"(0 0 1)": {"HSE06": 96, "DD-r²SCAN": 96, "r²SCAN": 95, "HSEsol": 113}}, "meV_per_%_of_strain_under_uniaxial_stress": {"[1 0 0]": {"HSE06": 61, "DD-r²SCAN": 60, "r²SCAN": 60, "HSEsol": 70}, "[0 1 0]": {"HSE06": 33, "DD-r²SCAN": 34, "r²SCAN": 34, "HSEsol": 41}}}}], "levels": [{"transition": "(0/-1)", "above_the_valence_band_eV": {"HSE06": 0.07, "DD-r²SCAN": 0.06, "HSEsol": 0.02}, "growth_of_its_distance_from_the_valence_band_meV_per_GPa": {"HSE06": -40, "DD-r²SCAN": -20, "HSEsol": -5}, "growth_of_its_distance_from_the_conduction_band_meV_per_GPa": {"HSE06": 144, "DD-r²SCAN": 120, "HSEsol": 101}}, {"transition": "(-1/-2)", "above_the_valence_band_eV": {"HSE06": 0.36, "DD-r²SCAN": 0.36, "r²SCAN": 0.21, "HSEsol": 0.32}, "growth_of_its_distance_from_the_valence_band_meV_per_GPa": {"HSE06": -14, "DD-r²SCAN": -9, "r²SCAN": -2, "HSEsol": -4}, "growth_of_its_distance_from_the_conduction_band_meV_per_GPa": {"HSE06": 118, "DD-r²SCAN": 109, "r²SCAN": 98, "HSEsol": 100}}], "agreement_of_the_methods": "Each of the defect's volumes and slopes has 3 to 4 methods. Of the 18 that aren't close to zero, they differ on the sign of 1 (the biaxial slope for the charge 0 on (0 0 1)), and their range is a median 27% of the largest size. They agree on the order of the charges' volumes.", "series_in_HSE06": {"hydrostatic_pressure": {"volume_change_%": [-1.5, 0.0, 1.5], "pressure_GPa": [1.0, 0.0, -0.92], "band_gap_eV": [0.708, 0.608, 0.509], "charge_0": {"change_in_formation_energy_meV": [-62, 0, 26], "mean_distance_from_S_to_its_1_nearest_Ga_Å": [2.348, 2.355, 2.362], "mean_distance_from_an_empty_site_of_Ga_to_its_neighbours_Å": [2.397, 2.518, 2.597]}, "charge_-1": {"change_in_formation_energy_meV": [-93, 0, 67], "mean_distance_from_S_to_its_1_nearest_Ga_Å": [2.351, 2.359, 2.367], "mean_distance_from_an_empty_site_of_Ga_to_its_neighbours_Å": [2.357, 2.421, 2.485]}, "charge_-2": {"change_in_formation_energy_meV": [-105, 0, 86], "mean_distance_from_S_to_its_1_nearest_Ga_Å": [2.348, 2.355, 2.363], "mean_distance_from_an_empty_site_of_Ga_to_its_neighbours_Å": [2.312, 2.355, 2.399]}, "(0/-1)_above_the_valence_band_eV": [0.035, 0.066, 0.108], "(-1/-2)_above_the_valence_band_eV": [0.351, 0.363, 0.382]}, "biaxial_strain_on_(0 0 1)": {"strain_%": [-2.0, -1.0, 0.0, 1.0, 2.0], "stress_GPa": [-2.12, -1.02, 0.0, 0.96, 1.85], "volume_change_per_unit_strain": 1.05, "band_gap_eV": [0.675, 0.645, 0.608, 0.566, 0.484], "rise_of_the_valence_top_beyond_its_mean_slope_meV": [7, 2, 0, 1, 41], "what_spin–orbit_coupling_would_add_to_that_rise_meV": [1, 0, 0, 0, -10], "charge_0": {"change_in_formation_energy_meV": [-82, -3, 0, -31, -86], "mean_distance_from_S_to_its_1_nearest_Ga_Å": [2.355, 2.354, 2.355, 2.355, 2.355], "mean_distance_from_an_empty_site_of_Ga_to_its_neighbours_Å": [2.281, 2.419, 2.518, 2.582, 2.636]}, "charge_-1": {"change_in_formation_energy_meV": [-132, -51, 0, 27, -4], "mean_distance_from_S_to_its_1_nearest_Ga_Å": [2.358, 2.358, 2.359, 2.36, 2.359], "mean_distance_from_an_empty_site_of_Ga_to_its_neighbours_Å": [2.32, 2.376, 2.421, 2.467, 2.516]}, "charge_-2": {"change_in_formation_energy_meV": [-256, -112, 0, 84, 71], "mean_distance_from_S_to_its_1_nearest_Ga_Å": [2.353, 2.354, 2.355, 2.356, 2.355], "mean_distance_from_an_empty_site_of_Ga_to_its_neighbours_Å": [2.282, 2.318, 2.355, 2.393, 2.431]}, "(0/-1)_above_the_valence_band_eV": [0.016, 0.018, 0.066, 0.124, 0.148], "(-1/-2)_above_the_valence_band_eV": [0.24, 0.302, 0.363, 0.421, 0.439]}, "uniaxial_stress_along_[1 0 0]_unless_another_is_named": {"strain_%": [-1.0, 0.0, 1.0], "stress_GPa": [-0.99, 0.0, 0.95], "volume_change_per_unit_strain": 0.52, "band_gap_eV": [0.587, 0.608, 0.552], "rise_of_the_valence_top_beyond_its_mean_slope_meV": [39, 0, 36], "what_spin–orbit_coupling_would_add_to_that_rise_meV": [-29, 0, -25], "charge_0": {"direction": ["[0 1 0]", null, "[1 0 0]"], "change_in_formation_energy_meV": [-26, 0, -36], "mean_distance_from_S_to_its_1_nearest_Ga_Å": [2.355, 2.355, 2.358], "mean_distance_from_an_empty_site_of_Ga_to_its_neighbours_Å": [2.467, 2.518, 2.539]}, "charge_-1": {"direction": ["[0 1 0]", null, "[1 0 0]"], "change_in_formation_energy_meV": [-70, 0, -31], "mean_distance_from_S_to_its_1_nearest_Ga_Å": [2.36, 2.359, 2.361], "mean_distance_from_an_empty_site_of_Ga_to_its_neighbours_Å": [2.404, 2.421, 2.447]}, "charge_-2": {"direction": ["[1 0 0]", null, "[0 1 0]"], "change_in_formation_energy_meV": [-146, 0, -43], "mean_distance_from_S_to_its_1_nearest_Ga_Å": [2.357, 2.355, 2.357], "mean_distance_from_an_empty_site_of_Ga_to_its_neighbours_Å": [2.337, 2.355, 2.373]}, "(0/-1)_above_the_valence_band_eV": [0.022, 0.066, 0.071], "(-1/-2)_above_the_valence_band_eV": [0.288, 0.363, 0.352]}}, "run_times": ["HSE06 relaxation and search for lower states of the perfect supercell, in the DFT code (256 atoms): 104 s on one H200.", "HSE06 relaxation and search for lower states, in the DFT code, 3 runs (255 atoms): 112 to 422 s each on one H100.", "HSE06 relaxations and searches for lower states under strain of the perfect supercell, in the DFT code, 4 runs (256 atoms): 194 to 353 s each on one H200.", "HSE06 relaxations and searches for lower states under strain, in the DFT code, 3 runs (255 atoms): 927 to 1,048 s each on one H100.", "DD-r²SCAN relaxation and search for lower states of the perfect supercell, in the DFT code (256 atoms): 133 s on one H200.", "DD-r²SCAN relaxation and search for lower states, in the DFT code, 3 runs (255 atoms): 156 to 212 s each on one H100.", "r²SCAN relaxation and search for lower states of the perfect supercell, in the DFT code (256 atoms): 312 s on 32 vCPUs (AMD EPYC).", "r²SCAN relaxation and search for lower states, in the DFT code, 3 runs (255 atoms): 591 to 2,175 s each on 32 vCPUs (AMD EPYC 9755).", "HSEsol relaxation and search for lower states of the perfect supercell, in the DFT code (256 atoms): 194 s on one H100.", "HSEsol relaxation and search for lower states, in the DFT code, 3 runs (255 atoms): 212 to 263 s each on one H100."]}